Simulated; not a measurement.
{"series": "Adsorption of the dimethylaminosilanes on Si(111), with one CH₃ on each top Si atom", "what_changes": "the number of amino groups", "about": "These values are gathered from the members' own records, and the series may have further members that aren't given here. A pair of members is compared in the methods that have both. The methods disagree on it if two put it in opposite orders, each by more than any stated margin, and it's otherwise too close to tell if one is within that margin. Signs are counted likewise. A percentage is null where the mean size is within the margin. Agreement between methods doesn't show that they're right.", "quantities": [{"quantity": "adsorption energy, in eV", "methods_and_checks": ["Plane-wave PAW DFT, with one adsorbate in a periodic slab's cell. A learned potential proposed the poses, r²SCAN+rVV10 relaxed the best, and the other functionals took its lowest structure, which they relaxed again on metals and left as it was elsewhere, so another form may be lower in them. Each value is for the lowest structure found in which the adsorbate stays whole, counted from the clean slab and the free adsorbate, and is negative for binding. A member that reacted in every start, or in effect in its lowest structure, is missing. Reactions weren't searched for and no barrier was calculated, so a member with no remark on a lower product may be only metastable too. Members can also differ in their cell, as each one's coverage shows, and unlike surfaces in their slab's thickness and in how fully they're ended."], "members": [{"member": "SiH4", "note": "0.9 per nm²; no bond to the surface; its class is unchecked against measurements", "r²SCAN+rVV10": -0.15, "rev-vdW-DF2": -0.14, "RPBE-D3": -0.15, "HSE06-D3": -0.18, "ωB97M-V": -0.17}, {"member": "SiH3(NMe2)", "note": "0.9 per nm²; no bond to the surface; its class is unchecked against measurements", "r²SCAN+rVV10": -0.36, "rev-vdW-DF2": -0.33, "RPBE-D3": -0.33, "HSE06-D3": -0.38, "ωB97M-V": -0.41}, {"member": "SiH(NMe2)3", "note": "0.9 per nm²; no bond to the surface; its class is unchecked against measurements", "r²SCAN+rVV10": -0.48, "rev-vdW-DF2": -0.44, "RPBE-D3": -0.46, "HSE06-D3": -0.53, "ωB97M-V": -0.57}], "agreement": {"margin": 0.05, "all methods": {"on_each_member's_sign": {"agree": 3, "disagree": 0}, "on_each_pair's_order": {"agree": 3, "disagree": 0}}, "rev-vdW-DF2 against r²SCAN+rVV10": {"on_each_member's_sign": {"agree": 3, "disagree": 0}, "on_each_pair's_order": {"agree": 3, "disagree": 0}, "mean_difference": 0.0267, "mean_absolute_difference_as_percent_of_the_mean_size": 8.1, "mean_absolute_difference_in_changes_between_members_as_percent_of_their_mean_size": 9.1}, "RPBE-D3 against r²SCAN+rVV10": {"on_each_member's_sign": {"agree": 3, "disagree": 0}, "on_each_pair's_order": {"agree": 3, "disagree": 0}, "mean_difference": 0.0167, "mean_absolute_difference_as_percent_of_the_mean_size": 5.1, "mean_absolute_difference_in_changes_between_members_as_percent_of_their_mean_size": 9.1}, "HSE06-D3 against r²SCAN+rVV10": {"on_each_member's_sign": {"agree": 3, "disagree": 0}, "on_each_pair's_order": {"agree": 3, "disagree": 0}, "mean_difference": -0.0333, "mean_absolute_difference_as_percent_of_the_mean_size": 10.1, "mean_absolute_difference_in_changes_between_members_as_percent_of_their_mean_size": 9.1}, "ωB97M-V against r²SCAN+rVV10": {"on_each_member's_sign": {"agree": 3, "disagree": 0}, "on_each_pair's_order": {"agree": 3, "disagree": 0}, "mean_difference": -0.0533, "mean_absolute_difference_as_percent_of_the_mean_size": 16.2, "mean_absolute_difference_in_changes_between_members_as_percent_of_their_mean_size": 21.2}}}]}